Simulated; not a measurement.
{"series": "A film of wurtzite Al₀.₆₇Sc₀.₃₃N (0001), 8 cation planes thick, at the polar bulk's lattice, between two like electrodes, polarised upwards, with one added H atom in the layer of cation plane 4", "what_changes": "both electrodes", "about": "These values are gathered from the members' own records, and the series may have further members that aren't given here. A pair of members is compared in the methods that have both. The methods disagree on it if two put it in opposite orders, each by more than any stated margin, and it's otherwise too close to tell if one is within that margin. Signs are counted likewise. A percentage is null where the mean size is within the margin. Agreement between methods doesn't show that they're right.", "quantities": [{"quantity": "the energy to make the defect, in eV, against half of H₂", "methods_and_checks": ["Each is a shorted, periodic stack at 0 K, relaxed in r²SCAN+rVV10 in VASP from one domain, with interfaces that the learned potential PET-MAD proposed. The other methods are single points on that structure. The electrodes are strained onto the film, by amounts and in cells that can differ between members. An alloy is one ordered arrangement. A stack with an electrode of pure Fe, Co or Ni has collinear spin, and any other has no spin, even if it's magnetic. A defect can trade electrons with the electrodes, and a charged one is then a sheet of charge, which can cost more than a dilute one would. These energies have no measured values to be checked against. Faces of nearly the same energy can have very different barriers, and the search can miss a lower one. Between HfO₂, Hf₀.₅Zr₀.₅O₂ and ZrO₂ on one electrode, beyond the usual shift between those films, 30% of the barriers differed by over 0.25 eV (14% of their mean), and the worst by 2.5 eV, which can reverse the change on switching. So such a difference may come from the face that was found, and not from the film or electrode."], "members": [{"member": "Pt(111)", "note": "There is one in 55 Å², and the atom is 6.4 Å above the bottom cation plane. Its cell has 55 Å², with an electrode strained by up to 2%.", "r²SCAN+rVV10": 0.55, "PBEsol": 0.44, "LDA": 0.3, "RPBE": 0.7}, {"member": "Ti-ended TiN(111)", "note": "There is one in 55 Å², and the atom is 6.4 Å above the bottom cation plane. Its cell has 55 Å², with an electrode strained by up to 6%.", "r²SCAN+rVV10": 1.4, "PBEsol": 1.15, "LDA": 1.04, "RPBE": 1.39}], "agreement": {"margin": 0.05, "all methods": {"on_each_member's_sign": {"agree": 2, "disagree": 0}, "on_each_pair's_order": {"agree": 1, "disagree": 0}}, "PBEsol against r²SCAN+rVV10": {"on_each_member's_sign": {"agree": 2, "disagree": 0}, "on_each_pair's_order": {"agree": 1, "disagree": 0}, "mean_difference": -0.18, "mean_absolute_difference_as_percent_of_the_mean_size": 18.5, "mean_absolute_difference_in_changes_between_members_as_percent_of_their_mean_size": 16.5}, "LDA against r²SCAN+rVV10": {"on_each_member's_sign": {"agree": 2, "disagree": 0}, "on_each_pair's_order": {"agree": 1, "disagree": 0}, "mean_difference": -0.305, "mean_absolute_difference_as_percent_of_the_mean_size": 31.3, "mean_absolute_difference_in_changes_between_members_as_percent_of_their_mean_size": 12.9}, "RPBE against r²SCAN+rVV10": {"on_each_member's_sign": {"agree": 2, "disagree": 0}, "on_each_pair's_order": {"agree": 1, "disagree": 0}, "mean_difference": 0.07, "mean_absolute_difference_as_percent_of_the_mean_size": 8.2, "mean_absolute_difference_in_changes_between_members_as_percent_of_their_mean_size": 18.8}}}]}